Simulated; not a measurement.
{"formula": "Ba4CaB3N6", "space_group": "Im-3m", "property": "plasma frequency and Fermi velocity", "method": {"name": "r²SCAN", "program": "The DFT code and BoltzTraP2 26.3.1", "known_error": "In our tests on 28 metals, its plasma frequencies missed the measured ones by 13% in the median and were mostly too high, most of all in the magnets Fe and FeSn, at 1.7 and 2.6 times the measured."}, "notes": ["BoltzTraP2 interpolated the bands from 104 irreducible k-points. The sums over the Fermi surface are at 300 K, without spin–orbit coupling. The plasma frequency is Drude's, unscreened. All electrons are taken to have one mean free path λ, which isn't calculated. Correlations that make electrons heavier are left out."], "structure": {"cell": {"a": 7.899}, "sites": [["Ba", "8c", 0.25, 0.25, 0.25], ["Ca", "2a", 0, 0, 0], ["B", "6b", 0, 0.5, 0.5], ["N", "12e", 0.3281, 0, 0]], "relaxed_in": "r²SCAN", "starting_structure": "a guess, made by putting other elements into another crystal's structure, and relaxing or resizing it with learned potentials"}, "values": {"plasma_frequency_eV": 1.64, "rms_fermi_velocity_1e5_m_per_s": 1.44, "resistivity_times_mean_free_path_1e-16_ohm_m2": 32.9}, "ground_state": {"method": "r²SCAN", "program": "dft", "energy_above_hull_meV_per_atom": 49, "magnetic_order": "none"}, "notes_on_the_results": {"notes": ["On their own k-mesh, these sums have 0.87 states per eV and atom at the Fermi level.", "The remaining notes are on the crystal's structure and ground state.", "The ground state's Fermi level lies about 0.3 eV above a gap of about 2.9 eV, with 1 electron between them for every 14 atoms."]}, "run_times": {"this_property": ["r²SCAN single point with band energies, 2 runs (14 atoms, 6×6×6 k-mesh): 12 s (bands at 20 k-points) and 17 s (bands at 47 k-points) on 4 vCPUs (AMD EPYC).", "r²SCAN single point with band energies, 3 runs (14 atoms, 6×6×6 k-mesh): from 9 s (bands at 104 k-points) to 12 s (bands at 320 k-points) on 16 vCPUs (AMD EPYC), summing to 33 s.", "BoltzTraP2, band interpolation and Boltzmann transport, 3 runs (14 atoms, 4 bands): from 3 s (20 irreducible k-points) to 3 s (104 irreducible k-points) on 4 vCPUs (AMD EPYC), summing to 9 s.", "Together these used 11 vCPU-minutes."]}}